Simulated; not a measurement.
{"material": "amorphous Si₄₂Al₃₈Y₂₀ oxide", "family": "silicate, aluminate and oxynitride glasses", "design": {"Al": 38, "Mg": 0, "Sr": 0, "La": 0, "Y": 20, "Sc": 0, "Ta": 0, "Ti": 0, "nitrogen": 0}, "nominal_atomic_percent": {"Si": 15.5, "Al": 14.02, "Y": 7.38, "O": 63.1}, "method": "One small cell of this glass, which a learned potential quenched from the melt. r²SCAN in the DFT code relaxed the atoms without spin, in a cell whose volume the potential had set, and HSE06 was run on the result. A gap lies between a cell's highest filled and lowest empty levels at Γ, so tail and defect states count. The formation energy is from the elements' crystals and O₂ and N₂ molecules, with no correction. The quench is many orders of magnitude faster than any real melt's, and the glass has no hydrogen or pores, so a deposited film may be denser or lighter. This composition may crystallise or unmix when it is really melted.", "check_against_measurements": "None of these values has been checked against measurements.", "atoms_in_the_cell": {"Al": 12, "O": 51, "Si": 12, "Y": 6}, "shows_crystalline_order": false, "formation_energy_ev_per_atom": -3.19, "r2scan_gap_ev": 4.762, "hse06_gap_ev": 5.845, "relaxation": {"converged": true, "steps": 5, "energy_change_ev": -0.064, "largest_force_left_ev_per_angstrom": 0.038}, "structure_from_the_learned_potential": {"cubic_cell_side_angstrom": 10.26, "positions_angstrom": {"Al": [[4.386, 6.839, 1.25], [9.037, 5.254, 1.461], [10.254, 1.157, 7.914], [6.553, 6.131, 3.306], [4.831, 8.856, 9.503], [2.514, 2.768, 8.288], [0.274, 3.197, 0.1], [8.728, 6.962, 6.077], [5.411, 8.954, 3.651], [6.517, 5.036, 5.705], [5.45, 5.964, 8.606], [9.913, 6.218, 8.882]], "O": [[5.405, 8.492, 5.295], [2.431, 4.457, 3.403], [7.816, 3.974, 1.213], [0.072, 7.225, 5.543], [6.597, 4.808, 9.312], [9.715, 4.821, 10.018], [7.85, 3.778, 5.773], [9.574, 2.236, 9.228], [5.233, 8.853, 7.76], [1.685, 1.158, 3.571], [5.44, 7.45, 2.647], [7.261, 1.494, 2.117], [1.7, 1.37, 7.622], [10.008, 9.773, 8.358], [7.669, 1.272, 4.741], [7.561, 6.287, 4.847], [7.832, 6.4, 2.062], [1.95, 3.298, 9.869], [5.432, 4.006, 6.75], [9.835, 2.728, 4.215], [1.929, 7.107, 3.698], [9.353, 7.582, 9.859], [4.165, 2.337, 8.512], [3.759, 5.698, 8.529], [8.856, 5.834, 7.515], [8.717, 9.888, 0.398], [0.349, 2.563, 1.708], [5.54, 4.943, 4.213], [7.75, 8.32, 6.657], [7.082, 9.395, 3.139], [1.26, 6.233, 8.334], [2.162, 8.885, 5.765], [9.492, 0.425, 3.061], [5.998, 6.448, 6.98], [4.055, 9.995, 3.479], [0.288, 5.552, 2.222], [2.858, 5.936, 1.462], [5.322, 5.214, 1.411], [6.725, 2.098, 8.063], [5.489, 2.883, 0.514], [2.888, 0.693, 1.276], [2.384, 4.03, 7.057], [3.643, 8.433, 0.819], [1.071, 9.236, 0.343], [5.485, 7.193, 9.947], [6.027, 9.766, 0.093], [3.281, 9.776, 9.122], [9.334, 1.999, 6.7], [2.618, 6.335, 6.07], [4.585, 1.681, 6.104], [3.907, 2.355, 3.068]], "Si": [[2.628, 9.621, 0.359], [6.171, 8.098, 6.636], [6.353, 4.231, 0.599], [1.789, 5.803, 2.736], [0.227, 1.728, 3.08], [2.492, 5.616, 7.534], [7.861, 0.587, 3.256], [8.658, 2.431, 5.298], [9.894, 9.154, 9.824], [5.295, 2.477, 7.371], [3.171, 0.921, 2.899], [1.639, 7.452, 5.289]], "Y": [[8.273, 3.728, 8.031], [7.138, 1.306, 0.041], [7.357, 8.297, 1.044], [3.493, 3.63, 1.303], [3.369, 10.169, 6.873], [3.806, 3.685, 4.902]]}}, "structure_relaxed_by_dft": {"cubic_cell_side_angstrom": 10.26, "positions_angstrom": {"Al": [[4.385, 6.84, 1.253], [9.041, 5.236, 1.467], [0.005, 1.145, 7.886], [6.553, 6.126, 3.311], [4.831, 8.859, 9.518], [2.531, 2.766, 8.294], [0.289, 3.185, 0.095], [8.743, 6.973, 6.068], [5.393, 8.955, 3.669], [6.504, 5.053, 5.716], [5.456, 5.967, 8.611], [9.927, 6.216, 8.879]], "O": [[5.379, 8.497, 5.318], [2.435, 4.45, 3.393], [7.815, 3.96, 1.214], [0.097, 7.213, 5.55], [6.605, 4.815, 9.321], [9.716, 4.811, 10.019], [7.851, 3.794, 5.784], [9.596, 2.235, 9.207], [5.276, 8.883, 7.781], [1.666, 1.138, 3.555], [5.451, 7.461, 2.645], [7.228, 1.5, 2.11], [1.716, 1.371, 7.62], [10.016, 9.767, 8.347], [7.646, 1.315, 4.732], [7.556, 6.284, 4.851], [7.838, 6.384, 2.073], [1.968, 3.295, 9.88], [5.409, 4.008, 6.728], [9.825, 2.736, 4.199], [1.948, 7.106, 3.69], [9.353, 7.589, 9.844], [4.179, 2.332, 8.512], [3.774, 5.703, 8.509], [8.868, 5.832, 7.509], [8.709, 9.896, 0.392], [0.32, 2.536, 1.694], [5.525, 4.955, 4.224], [7.768, 8.342, 6.637], [7.066, 9.414, 3.173], [1.269, 6.214, 8.327], [2.181, 8.885, 5.752], [9.454, 0.435, 3.067], [6.027, 6.464, 7.0], [4.024, 9.977, 3.473], [0.295, 5.537, 2.231], [2.857, 5.931, 1.457], [5.323, 5.216, 1.418], [6.722, 2.118, 8.062], [5.485, 2.893, 0.511], [2.872, 0.68, 1.268], [2.4, 4.019, 7.05], [3.634, 8.427, 0.825], [1.055, 9.235, 0.343], [5.487, 7.2, 9.959], [6.004, 9.764, 0.153], [3.28, 9.761, 9.126], [9.337, 2.019, 6.69], [2.637, 6.325, 6.062], [4.579, 1.686, 6.1], [3.898, 2.331, 3.057]], "Si": [[2.615, 9.604, 0.355], [6.188, 8.114, 6.646], [6.354, 4.236, 0.602], [1.8, 5.8, 2.736], [0.208, 1.714, 3.078], [2.5, 5.603, 7.519], [7.829, 0.615, 3.256], [8.652, 2.456, 5.292], [9.882, 9.159, 9.816], [5.294, 2.486, 7.361], [3.15, 0.904, 2.886], [1.662, 7.445, 5.281]], "Y": [[8.299, 3.708, 8.025], [7.11, 1.296, 0.043], [7.367, 8.315, 1.08], [3.501, 3.631, 1.313], [3.38, 10.153, 6.872], [3.789, 3.683, 4.912]]}}, "run_times": ["a learned potential's quench at 7 K/ps in LAMMPS, 4 melts to a run, 4 runs (401 atoms): 3,963 to 4,895 s each on 4 vCPUs (AMD EPYC).", "a learned potential's quench of 6 small cells in LAMMPS (81 atoms): 227 s on 4 vCPUs (AMD EPYC).", "r²SCAN relaxation, 6 runs (76 to 81 atoms): 28 to 68 s each on 16 vCPUs (AMD EPYC, Intel Xeon).", "r²SCAN single point, 6 runs (76 to 81 atoms): 9 to 11 s each on 16 vCPUs (AMD EPYC).", "HSE06 single point, 6 runs (76 to 81 atoms): 15 to 58 s each on 16 vCPUs (AMD EPYC, Intel Xeon)."]}